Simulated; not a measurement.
{"formula": "Fr2MgH4", "space_group": "I4/mmm", "property": "effective masses", "method": {"name": "r²SCAN without spin–orbit coupling or phonons, as the bare bands' conductivity masses, averaged over each edge's carriers at 300 K", "program": "The DFT code and BoltzTraP2 26.3.1", "known_error": "In our tests against HSE06 with spin–orbit coupling, r²SCAN's mean masses were 8% off for the electrons of 12 semiconductors and 13% off for the holes of nine, which were mostly too light."}, "notes": ["A carrier's mass is the harmonic mean over directions.", "The distance to the next band is the least at one k-point, among the states within 0.1 eV of the edge.", "Spin–orbit coupling on its heavy atoms can change the masses markedly.", "Coordinates of k are in the reciprocal axes of the conventional cell.", "The remaining notes are on the crystal's structure and ground state.", "Nearly all the compounds of Fr from which the hull is built are copies of like elements' compounds, so a missing competing phase is likelier than usual.", "The gap in r²SCAN is typically 20 to 30% too narrow, by our tests."], "caution": "The crystal's structure or ground state is in some doubt; see the notes after the results.", "structure": {"cell": {"a": 4.348, "c": 15.251}, "sites": [["Fr", "4e", 0, 0, 0.3526], ["Mg", "2a", 0, 0, 0], ["H", "4c", 0, 0.5, 0], ["H", "4e", 0, 0, 0.1261]], "relaxed_in": "r²SCAN", "starting_structure": "a guess, made by putting other elements into another crystal's structure, with its cell estimated from like compounds, by learned potentials and a fit to DFT's volumes"}, "values": {"electron_mass_mₑ": 0.42, "electron_masses_by_direction_mₑ": {"in the ab plane": 0.43, "along c": 0.4}, "electron_density_of_states_mass_mₑ": 1.0, "effective_density_of_conduction_states_at_300_K_per_cm3": 2.7e+19, "conduction_bottom_at": "near k = (0.23, 0.23, 0)", "distance_to_the_next_conduction_band_eV": 1.41, "hole_mass_mₑ": 1.1, "hole_masses_by_direction_mₑ": {"in the ab plane": 1.3, "along c": 0.87}, "hole_density_of_states_mass_mₑ": 3.4, "effective_density_of_valence_states_at_300_K_per_cm3": 1.6e+20, "valence_top_at": "near k = (0.33, 0, 0)", "distance_to_the_next_valence_band_eV": 0.26}, "ground_state": {"method": "r²SCAN", "program": "dft", "energy_above_hull_meV_per_atom": 15, "magnetic_order": "none"}, "notes_on_the_results": {"notes": ["The remaining notes are on the crystal's structure and ground state.", "Another structure of this formula, one built by analogy with a form of Cs₂MgH₄, in space group Pnma, lies 12 meV per atom below the crystal."]}, "run_times": {"this_property": ["r²SCAN single point with band energies, 4 runs (7 atoms, 64 k-points): from 2 s (bands at 2 k-points) to 9 s (bands at 214 k-points) on 4 vCPUs, summing to 24 s.", "r²SCAN single point with band energies, 3 runs (7 atoms, 64 k-points): from 5 s (bands at 320 k-points) to 8 s (bands at 245 k-points) on 16 vCPUs, summing to 19 s.", "BoltzTraP2, band interpolation and Boltzmann transport (7 atoms, 3 bands, 534 irreducible k-points): 18 s on 4 vCPUs (Intel Xeon).", "Together these used 7.9 vCPU-minutes."]}}